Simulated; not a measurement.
{"formula": "Fr2NaAsF6", "space_group": "Fm-3m", "property": "effective masses", "method": {"name": "r²SCAN without spin–orbit coupling or phonons, as the bare bands' conductivity masses, averaged over each edge's carriers at 300 K", "program": "The DFT code and BoltzTraP2 26.3.1"}, "notes": ["The distance to the next band is the least at one k-point, among the states within 0.1 eV of the edge.", "Spin–orbit coupling on its heavy atoms can change the masses markedly.", "The remaining notes are on the crystal's structure and ground state.", "Nearly all the compounds of Fr from which the hull is built are copies of like elements' compounds, so a missing competing phase is likelier than usual.", "The gap of a halide in r²SCAN is typically 25 to 35% too narrow, by our tests."], "caution": "Some of these results are doubtful; see the notes after them.", "structure": {"cell": {"a": 9.004}, "sites": [["Fr", "8c", 0.25, 0.25, 0.25], ["Na", "4a", 0, 0, 0], ["As", "4b", 0.5, 0.5, 0.5], ["F", "24e", 0.269, 0, 0]], "relaxed_in": "r²SCAN", "starting_structure": "a guess, made by putting other elements into another crystal's structure, with its cell estimated from like compounds, by learned potentials and a fit to DFT's volumes"}, "values": {"electron_mass_mₑ": 2.0, "electron_density_of_states_mass_mₑ": 8.1, "effective_density_of_conduction_states_at_300_K_per_cm3": 5.8e+20, "conduction_bottom_at": "L", "distance_to_the_next_conduction_band_eV": 0.0, "hole_mass_mₑ": 6.6, "hole_density_of_states_mass_mₑ": 18, "effective_density_of_valence_states_at_300_K_per_cm3": 1.8e+21, "valence_top_at": "W", "distance_to_the_next_valence_band_eV": 2.18}, "ground_state": {"method": "r²SCAN", "program": "dft", "energy_above_hull_meV_per_atom": 54, "magnetic_order": "none"}, "notes_on_the_results": {"notes": ["With spin–orbit coupling the conduction bottom is at Γ, so the electrons' masses may differ from these."], "on_the_method": {"known_error": "We have no test on bands as narrow as its holes', whose masses depend strongly on the functional, and whose real carriers often hop as small polarons, while in our tests the electrons' masses of 12 semiconductors were 8% off HSE06's."}}, "run_times": {"this_property": ["r²SCAN single point with band energies, 4 runs (10 atoms, 4×4×4 k-mesh): from 10 s (bands at 1 k-point) to 32 s (bands at 124 k-points) on 4 vCPUs (Intel Xeon), summing to 73 s.", "r²SCAN single point with band energies, 2 runs (10 atoms, 4×4×4 k-mesh, bands at 320 k-points): 10 s each on 16 vCPUs (AMD EPYC).", "BoltzTraP2, band interpolation and Boltzmann transport (10 atoms, 4 bands, 187 irreducible k-points): 4 s on 4 vCPUs (AMD EPYC).", "Together these used 10 vCPU-minutes."]}}